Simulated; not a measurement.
{"series": "Ti at the Σ13 (510)[001] symmetric tilt boundary of fcc metals", "what_changes": "the host", "about": "These values are gathered from the members' own records, and the series may have further members that aren't given here. A pair of members is compared in the methods that have both. The methods disagree on it if two put it in opposite orders, each by more than any stated margin, and it's otherwise too close to tell if one is within that margin. Signs are counted likewise. A percentage is null where the mean size is within the margin. Agreement between methods doesn't show that they're right.", "quantities": [{"quantity": "segregation energy, in eV: the guest's lowest form at the boundary less its lowest in the bulk, so negative where it's bound", "methods_and_checks": ["r²SCAN relaxations, from a learned potential's search, with the other methods as single points on those structures, scaled to their own lattices. They're at 0 K, with one guest in a small periodic cell. In our tests on 14 cases in metals, twice the area moved the lowest segregation energy by 0.04 eV on average (6% of the mean size, and at most 0.20 eV), and the change in the work of separation by 0.05 eV on average (5% of the mean size, and at most 0.39 eV). Harder searches on other potentials found a form over 0.05 eV lower, in the bulk or at the boundary, in none of 40 random cases, and on the faces in 1 of 40. This sort missed its lab check, of segregation energies in metals. Differences between guests' enthalpies in one metal were off by 0.43 eV, or 139% of their measured size. The median of three of our higher-energy boundaries stood for a polycrystal. Ours is the lowest site's energy at 0 K, while a measurement is made hot, and averages over many sites."], "members": [{"member": "Al", "note": "In our tests transition metals in aluminium still felt their images in cells of this size, so the values may be off by about 0.1 eV, which can be all of a weak binding.", "r²SCAN": -0.16, "PBEsol": -0.13, "RPBE": -0.12}, {"member": "Cu", "r²SCAN": -0.86, "PBEsol": -0.82, "RPBE": -0.65}], "agreement": {"margin": 0.05, "all methods": {"on_each_member's_sign": {"agree": 2, "disagree": 0}, "on_each_pair's_order": {"agree": 1, "disagree": 0}}, "PBEsol against r²SCAN": {"on_each_member's_sign": {"agree": 2, "disagree": 0}, "on_each_pair's_order": {"agree": 1, "disagree": 0}, "mean_difference": 0.035, "mean_absolute_difference_as_percent_of_the_mean_size": 6.9, "mean_absolute_difference_in_changes_between_members_as_percent_of_their_mean_size": 1.4}, "RPBE against r²SCAN": {"on_each_member's_sign": {"agree": 2, "disagree": 0}, "on_each_pair's_order": {"agree": 1, "disagree": 0}, "mean_difference": 0.125, "mean_absolute_difference_as_percent_of_the_mean_size": 24.5, "mean_absolute_difference_in_changes_between_members_as_percent_of_their_mean_size": 24.3}}}, {"quantity": "change in the ideal work of separation, in eV for each guest, when the boundary is parted into two free faces, with the guest in its lowest form on or just under either face", "methods_and_checks": ["r²SCAN relaxations, from a learned potential's search, with the other methods as single points on those structures, scaled to their own lattices. They're at 0 K, with one guest in a small periodic cell. In our tests on 14 cases in metals, twice the area moved the lowest segregation energy by 0.04 eV on average (6% of the mean size, and at most 0.20 eV), and the change in the work of separation by 0.05 eV on average (5% of the mean size, and at most 0.39 eV). Harder searches on other potentials found a form over 0.05 eV lower, in the bulk or at the boundary, in none of 40 random cases, and on the faces in 1 of 40. This sort passed its lab check, of the sign of a guest's effect on cohesion in metals. Most of those measurements are loose, and the size of the change is unchecked."], "members": [{"member": "Al", "note": "In our tests transition metals in aluminium still felt their images in cells of this size, so the values may be off by about 0.1 eV, which can be all of a weak binding.", "r²SCAN": 0.29, "PBEsol": 0.31, "RPBE": 0.31}, {"member": "Cu", "r²SCAN": 0.62, "PBEsol": 0.58, "RPBE": 0.41}], "agreement": {"margin": 0.05, "all methods": {"on_each_member's_sign": {"agree": 2, "disagree": 0}, "on_each_pair's_order": {"agree": 1, "disagree": 0}}, "PBEsol against r²SCAN": {"on_each_member's_sign": {"agree": 2, "disagree": 0}, "on_each_pair's_order": {"agree": 1, "disagree": 0}, "mean_difference": -0.01, "mean_absolute_difference_as_percent_of_the_mean_size": 6.6, "mean_absolute_difference_in_changes_between_members_as_percent_of_their_mean_size": 18.2}, "RPBE against r²SCAN": {"on_each_member's_sign": {"agree": 2, "disagree": 0}, "on_each_pair's_order": {"agree": 1, "disagree": 0}, "mean_difference": -0.095, "mean_absolute_difference_as_percent_of_the_mean_size": 25.3, "mean_absolute_difference_in_changes_between_members_as_percent_of_their_mean_size": 69.7}}}]}